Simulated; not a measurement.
{"material": "P6₃/mmc GaSe(0001) on Fm-3m SrSe(100)", "family": "junctions of semiconductors and insulators", "design": {"substrate": "SrSe", "film": "GaSe P6_3/mmc", "fit": 1}, "method": "One abrupt interface between two stoichiometric slabs in vacuum, at 0 K, with the film strained to the substrate. Indices are on the axes of each space group's standard setting. Each crystal was relaxed beforehand in r²SCAN+rVV10 in VASP. The learned potential PET-MAD ranked its faces and endings, and with D3 chose the arrangement, and but for magnetic metals and some other magnets set the film's thinning and inner displacements and each slab's far face, which DFT holds as they are. r²SCAN+rVV10 in our DFT code (PAW, 480 eV, dipole correction) relaxed up to 6 Å on each side of the interface, and the same atoms of each slab alone, for up to three pairs of endings. The values are those of the pair with the highest work of separation less the cost of its two cuts, which is the potential's less what the bare slabs gain in DFT. Band edges are those of the unstrained bulk crystals in HSE06, plus any spin–orbit shift from r²SCAN in VASP, lined up by the atoms' potentials in each slab's middle, and followed to the interface along any field there.", "check_against_measurements": {"summary": "The valence offsets were compared with published measurements on 103 pairs, whatever face was measured, and the conduction offsets on 40, many of them derived from measured gaps. They were 0.91 and 0.93 eV off (root mean square). Half of the valence offsets were within 0.38 eV, but 19 missed by over 1 eV, and the worst by 3.9 eV. Sorted afterwards, those with a face that is said to be made neutral by a partly filled plane, or with a warning of a field, did no better than predicting no change, and those with a gap of over 6 eV were about 1.2 eV off. The work and the dipole are unchecked. About a fifth of the library was added after this comparison: most of its magnets, ordered alloys and semimetals, every crystal of over 24 atoms, and those with Pr, Nd or a noble gas.", "properties": {"valence offset": {"bar": "missed, with a mean error in a change of 0.92 eV, against a bar of 0.35 and 1.76 for predicting no change", "least_change_taken_as_resolved": "0.95 eV"}, "conduction offset": {"bar": "missed, with a mean error in a change of 0.70 eV, against a bar of 0.35 and 1.42 for predicting no change", "least_change_taken_as_resolved": "0.95 eV"}}}, "known_limit": "Our DFT code often warns that a k-mesh, which is shifted off Γ, lacks the crystal's symmetry. For 107 bulk crystals with that warning, the HSE06 gaps were within 0.1 eV of VASP's. Its effect on the slabs is untested.", "warnings": ["Nothing tests how far the two crystals would react in time, or whether this interface could be grown. Other faces, endings or oxygen contents can give very different values."], "substrate": {"formula": "SrSe", "space_group": "Fm-3m", "lattice_lengths_A": [6.251, 6.251, 6.251], "face": "(100)", "cells_in_the_ending": 1, "outer_planes_before_relaxing": "SrSe, SrSe at 3.1 Å", "on_the_relaxed_bare_face": "each element's outermost atom lies at a depth of 0.0 Å for Se and 0.1 Å for Sr", "hse06_gap_eV": 2.94, "r2scan_rvv10_gap_without_spin_orbit_coupling_eV": 2.6, "spin_orbit_coupling_included": true, "bare_ionisation_energy_eV": 4.91, "bare_electron_affinity_eV": 1.97}, "film": {"formula": "GaSe", "space_group": "P6_3/mmc", "lattice_lengths_A": [3.757, 3.757, 16.024], "face": "(0001)", "cells_in_the_ending": 1, "outer_planes_before_relaxing": "Se, Ga at 1.2 Å", "on_the_relaxed_bare_face": "each element's outermost atom lies at a depth of 0.0 Å for Se and 1.2 Å for Ga", "note": "The lattice lengths are the unstrained crystal's, and the bare levels the strained film's.", "hse06_gap_eV": 1.79, "r2scan_rvv10_gap_without_spin_orbit_coupling_eV": 1.41, "spin_orbit_coupling_included": true, "bare_ionisation_energy_eV": 5.39, "bare_electron_affinity_eV": 3.59}, "fit": "5 cells of GaSe(0001) on 3 of SrSe(100), with [1-100] along [001], in 58.6 Å² and 96 atoms; the film is strained by −0.2% and −4.0% in the plane and +1.3% along its normal", "values": {"valence_offset_eV": -0.42, "conduction_offset_eV": -1.56, "work_of_separation_J_per_m2": 0.28, "shortest_distance_across_A": 3.73, "interface_dipole_eV": 0.06, "alignment": "staggered (type II), with the lower conduction edge in GaSe and the higher valence edge in SrSe"}, "standard_errors": {}, "definitions": {"valence_offset_eV": "The film's valence edge less the substrate's.", "conduction_offset_eV": "The film's conduction edge less the substrate's.", "work_of_separation_J_per_m2": "The energy to part the interface into two relaxed slabs, with the film still strained.", "shortest_distance_across_A": "The shortest distance between an atom of the substrate and one of the film.", "interface_dipole_eV": "How far joining raises the film's levels against the substrate's, from where a common vacuum level puts them."}, "search": ["the learned potential PET-MAD, with D3's dispersion, relaxed 32 placings, and has a work of separation of 0.33 J/m² for this one", "SrSe ends, before relaxing and in one cell of its face, in SrSe, SrSe at 3.1 Å", "GaSe ends, before relaxing and in one cell of its face, in Se, Ga at 1.2 Å"], "other_endings": [], "bonding": "shortest distance across 3.73 Å (Se–Sr, the film's atom first); contacts within 1.17 times their covalent radii and 0.7 Å of both atoms' shortest: none", "structure": {"cell_A": [[4.42, 4.42, 0.0], [-8.84, 4.42, 0.0], [0.0, 0.0, 53.76]], "symbols": "Sr Se Sr Se Sr Se Sr Se Sr Se Sr Se Sr Se Sr Se Sr Se Sr Se Sr Se Sr Se Sr Se Sr Se Sr Se Sr Se Sr Se Sr Se Se Ga Ga Se Se Ga Ga Se Se Ga Ga Se Se Ga Ga Se Se Ga Ga Se Se Ga Ga Se Se Ga Ga Se Se Ga Ga Se Se Ga Ga Se Se Ga Ga Se Se Ga Ga Se Se Ga Ga Se Se Ga Ga Se Se Ga Ga Se Se Ga Ga Se", "substrate_atoms": 36, "positions_from_the_learned_potential_A": [[-2.21, 6.63, 6.93], [-4.42, 4.42, 6.85], [-4.42, 4.43, 9.97], [-2.21, 6.63, 10.0], [-2.21, 6.63, 13.11], [-4.42, 4.42, 13.11], [-4.42, 4.42, 16.23], [-2.21, 6.63, 16.23], [-2.21, 6.63, 19.38], [-4.42, 4.42, 19.34], [-4.42, 4.42, 22.47], [-2.21, 6.62, 22.43], [2.21, 2.21, 6.93], [0.0, 0.0, 6.85], [-8.84, 4.43, 9.97], [2.21, 2.21, 10.0], [-6.63, 6.63, 13.11], [-0.0, 0.0, 13.11], [-0.0, 0.0, 16.23], [2.21, 2.21, 16.23], [-6.63, 6.63, 19.38], [4.42, 4.42, 19.34], [-4.42, 8.83, 22.47], [2.2, 2.2, 22.43], [-2.21, 2.21, 6.93], [0.0, 4.42, 6.85], [0.0, 4.43, 9.97], [-2.21, 2.21, 10.0], [-2.21, 2.21, 13.11], [0.0, 4.42, 13.11], [0.0, 4.42, 16.23], [-2.21, 2.21, 16.23], [-2.2, 2.21, 19.38], [0.0, 4.43, 19.34], [0.01, 4.43, 22.48], [-2.19, 2.23, 22.43], [1.07, 5.55, 46.91], [-0.98, 6.16, 45.71], [-0.97, 6.16, 43.28], [1.07, 5.55, 42.09], [-0.97, 6.17, 38.79], [1.08, 5.56, 37.6], [1.08, 5.56, 35.16], [-0.97, 6.17, 33.97], [1.07, 5.55, 30.67], [-0.98, 6.16, 29.48], [-0.99, 6.15, 27.04], [1.05, 5.52, 25.84], [-6.0, 3.79, 46.91], [-8.05, 4.39, 45.71], [-8.05, 4.39, 43.28], [-6.0, 3.78, 42.09], [-8.04, 4.4, 38.79], [-6.0, 3.79, 37.6], [-5.99, 3.79, 35.16], [-8.04, 4.4, 33.97], [-6.0, 3.78, 30.67], [-8.04, 4.39, 29.49], [-8.04, 4.4, 27.06], [-5.99, 3.8, 25.85], [-2.47, 4.67, 46.91], [-4.51, 5.28, 45.71], [-4.51, 5.28, 43.28], [-2.47, 4.67, 42.09], [-4.5, 5.29, 38.79], [-2.46, 4.68, 37.6], [-2.46, 4.68, 35.16], [-4.5, 5.28, 33.97], [-2.47, 4.67, 30.67], [-4.51, 5.28, 29.49], [-4.5, 5.28, 27.06], [-2.48, 4.65, 25.84], [0.18, 2.02, 46.91], [-1.86, 2.62, 45.71], [-1.86, 2.62, 43.28], [0.19, 2.02, 42.09], [-1.85, 2.63, 38.79], [0.19, 2.02, 37.6], [0.2, 2.02, 35.16], [-1.85, 2.63, 33.97], [0.19, 2.01, 30.67], [-1.86, 2.62, 29.48], [-1.87, 2.61, 27.03], [0.18, 2.01, 25.84], [-5.12, 7.32, 46.91], [1.68, 3.51, 45.71], [1.68, 3.51, 43.28], [-5.12, 7.32, 42.09], [1.68, 3.52, 38.79], [-5.11, 7.33, 37.6], [-5.11, 7.33, 35.16], [1.69, 3.51, 33.97], [-5.12, 7.32, 30.67], [1.68, 3.5, 29.48], [1.68, 3.49, 27.04], [-5.1, 7.33, 25.85]], "relaxed_positions_A": [[-2.21, 6.63, 6.93], [-4.42, 4.42, 6.85], [-4.42, 4.43, 9.97], [-2.21, 6.63, 10.0], [-2.21, 6.63, 13.11], [-4.42, 4.42, 13.11], [-4.42, 4.42, 16.23], [-2.21, 6.63, 16.23], [-2.21, 6.63, 19.36], [-4.42, 4.42, 19.35], [-4.42, 4.42, 22.43], [-2.22, 6.62, 22.48], [2.21, 2.21, 6.93], [0.0, 0.0, 6.85], [-8.84, 4.43, 9.97], [2.21, 2.21, 10.0], [-6.63, 6.63, 13.11], [0.0, 0.0, 13.11], [0.0, 0.0, 16.23], [2.21, 2.21, 16.23], [-6.63, 6.63, 19.36], [4.42, 4.42, 19.35], [-4.43, 8.84, 22.43], [2.2, 2.2, 22.48], [-2.21, 2.21, 6.93], [0.0, 4.42, 6.85], [0.0, 4.43, 9.97], [-2.21, 2.21, 10.0], [-2.21, 2.21, 13.11], [0.0, 4.42, 13.11], [0.0, 4.42, 16.23], [-2.21, 2.21, 16.23], [-2.21, 2.21, 19.36], [0.0, 4.42, 19.35], [0.01, 4.43, 22.43], [-2.19, 2.23, 22.47], [1.07, 5.55, 46.9], [-0.98, 6.16, 45.7], [-0.97, 6.16, 43.27], [1.07, 5.55, 42.08], [-0.97, 6.17, 38.78], [1.08, 5.56, 37.58], [1.08, 5.56, 35.15], [-0.97, 6.17, 33.96], [1.07, 5.55, 30.66], [-0.98, 6.16, 29.46], [-0.99, 6.15, 27.03], [1.05, 5.53, 25.84], [-6.01, 3.79, 46.9], [-8.05, 4.39, 45.7], [-8.05, 4.39, 43.27], [-6.0, 3.78, 42.08], [-8.04, 4.4, 38.78], [-6.0, 3.79, 37.58], [-5.99, 3.79, 35.15], [-8.04, 4.4, 33.96], [-6.0, 3.78, 30.66], [-8.04, 4.39, 29.48], [-8.04, 4.4, 27.05], [-5.99, 3.8, 25.85], [-2.47, 4.67, 46.9], [-4.51, 5.28, 45.7], [-4.51, 5.28, 43.27], [-2.47, 4.67, 42.08], [-4.5, 5.28, 38.78], [-2.46, 4.68, 37.58], [-2.46, 4.67, 35.15], [-4.5, 5.28, 33.96], [-2.47, 4.66, 30.66], [-4.51, 5.28, 29.48], [-4.5, 5.28, 27.05], [-2.47, 4.65, 25.83], [0.18, 2.02, 46.9], [-1.86, 2.62, 45.7], [-1.86, 2.62, 43.27], [0.19, 2.02, 42.08], [-1.85, 2.63, 38.78], [0.19, 2.02, 37.58], [0.2, 2.02, 35.15], [-1.85, 2.63, 33.96], [0.19, 2.01, 30.66], [-1.86, 2.62, 29.46], [-1.87, 2.61, 27.02], [0.18, 2.01, 25.83], [-5.12, 7.32, 46.9], [1.67, 3.51, 45.7], [1.68, 3.51, 43.27], [-5.12, 7.32, 42.08], [1.68, 3.52, 38.78], [-5.11, 7.33, 37.58], [-5.11, 7.33, 35.15], [1.69, 3.51, 33.96], [-5.12, 7.32, 30.66], [1.68, 3.5, 29.46], [1.68, 3.49, 27.03], [-5.1, 7.33, 25.85]], "largest_force_eV_per_A": 0.016}, "run_times": ["structure search with the learned potential PET-MAD and D3 (96 atoms): 122 s on 16 vCPUs (AMD EPYC).", "r²SCAN+rVV10 potentials and edges of a bulk crystal in our DFT code, 2 runs (2 to 8 atoms): 7 s each on 16 vCPUs (Intel Xeon).", "HSE06 band edges of a bulk crystal in our DFT code, 2 runs (2 to 8 atoms): 6 to 7 s each on 16 vCPUs (AMD EPYC).", "r²SCAN+rVV10 relaxation of a slab in our DFT code, 3 runs (36 to 96 atoms): 50 to 459 s each on 16 vCPUs (Intel Xeon).", "r²SCAN+rVV10 single point of a slab in our DFT code, 3 runs (36 to 96 atoms): 28 to 103 s each on 16 vCPUs (Intel Xeon)."]}